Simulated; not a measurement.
{"series": "Covers on the 1.10 nm (100) film of CoSi (B20) with both faces ending in Co and Si that, as cut, lies 0.87 Å above the next layer, of Co and Si", "what_changes": "the element on its upper face, at 5.2 atoms per nm²", "about": "These values are gathered from the members' own records, and the series may have further members that aren't given here. A pair of members is compared in the methods that have both. The methods disagree on it if two put it in opposite orders, each by more than any stated margin, and it's otherwise too close to tell if one is within that margin. Signs are counted likewise. A percentage is null where the mean size is within the margin. Agreement between methods doesn't show that they're right.", "quantities": [{"quantity": "the change in the ballistic conductance along [010], in % of the bare film's", "methods_and_checks": [{"for": ["Cl", "F"], "about": "Plane-wave DFT in VASP, for perfect, free-standing cuts through the crystal, relaxed in r²SCAN, and scaled to each other method's lattice. The cover has one atom in each repeat of the bare film, or 5.2 per nm². It's perfectly ordered, so it changes the bands but scatters nothing. Its atoms lie 4.4 Å apart, in rows that are 4.4 Å apart and run at 0° to [010] and 90° to [001]. PBEsol+SOC has spin–orbit coupling. Sizes are nominal. The ballistic conductance counts the open channels at 300 K, and isn't a resistivity. It hasn't been checked against measurements."}, {"for": ["H", "N", "O"], "about": "Plane-wave DFT in VASP, for perfect, free-standing cuts through the crystal, relaxed in r²SCAN, and scaled to each other method's lattice. The cover has one atom in each repeat of the bare film, or 5.2 per nm². It's perfectly ordered, so it changes the bands but scatters nothing. Its atoms lie 4.4 Å apart, in rows that are 4.4 Å apart and run at 0° to [010] and 90° to [001]. Sizes are nominal. The ballistic conductance counts the open channels at 300 K, and isn't a resistivity. It hasn't been checked against measurements."}], "members": [{"member": "Cl", "note": "It has moments in r²SCAN, unlike the bulk in these runs. r²SCAN tends to overestimate a metal's moments, so they may be too large or spurious. The methods differ by over half on the largest moment, which is part of their spread.", "r²SCAN": -11.0, "PBEsol": -26.0, "RPBE": -12.0, "PBEsol+SOC": -26.0}, {"member": "F", "note": "It has moments in r²SCAN, unlike the bulk in these runs. r²SCAN tends to overestimate a metal's moments, so they may be too large or spurious. The methods differ by over half on the largest moment, which is part of their spread.", "r²SCAN": -10.0, "PBEsol": -32.0, "RPBE": -22.0, "PBEsol+SOC": -32.0}, {"member": "H", "note": "It has moments in r²SCAN, unlike the bulk in these runs. r²SCAN tends to overestimate a metal's moments, so they may be too large or spurious. The methods differ by over half on the largest moment, which is part of their spread.", "r²SCAN": -16.0, "PBEsol": -12.0, "RPBE": 0.0}, {"member": "N", "note": "It has moments in r²SCAN, unlike the bulk in these runs. r²SCAN tends to overestimate a metal's moments, so they may be too large or spurious. The methods differ by over half on the largest moment, which is part of their spread.", "r²SCAN": -5.0, "PBEsol": -24.0, "RPBE": -24.0}, {"member": "O", "note": "It has moments in r²SCAN, unlike the bulk in these runs. r²SCAN tends to overestimate a metal's moments, so they may be too large or spurious. In RPBE two starts ended in different states of the spins. Of the bare film. The methods differ by over half on the largest moment, which is part of their spread.", "r²SCAN": -19.0, "PBEsol": -27.0, "RPBE": -26.0}], "agreement": {"margin": 3.0, "all methods": {"on_each_member's_sign": {"agree": 4, "disagree": 0, "too_close_to_tell": 1}, "on_each_pair's_order": {"agree": 0, "disagree": 5, "too_close_to_tell": 5}}, "PBEsol against r²SCAN": {"on_each_member's_sign": {"agree": 5, "disagree": 0}, "on_each_pair's_order": {"agree": 1, "disagree": 4, "too_close_to_tell": 5}, "mean_difference": -12.0, "mean_absolute_difference_as_percent_of_the_mean_size": 111.5, "mean_absolute_difference_in_changes_between_members_as_percent_of_their_mean_size": 185.3}, "RPBE against r²SCAN": {"on_each_member's_sign": {"agree": 4, "disagree": 0, "too_close_to_tell": 1}, "on_each_pair's_order": {"agree": 2, "disagree": 4, "too_close_to_tell": 4}, "mean_difference": -4.6, "mean_absolute_difference_as_percent_of_the_mean_size": 90.2, "mean_absolute_difference_in_changes_between_members_as_percent_of_their_mean_size": 238.2}, "PBEsol+SOC against r²SCAN": {"on_each_member's_sign": {"agree": 2, "disagree": 0}, "on_each_pair's_order": {"agree": 0, "disagree": 0, "too_close_to_tell": 1}, "mean_difference": -18.5, "mean_absolute_difference_as_percent_of_the_mean_size": 176.2, "mean_absolute_difference_in_changes_between_members_as_percent_of_their_mean_size": null}}}, {"quantity": "the change in the ballistic conductance along [001], in % of the bare film's", "methods_and_checks": [{"for": ["Cl", "F"], "about": "Plane-wave DFT in VASP, for perfect, free-standing cuts through the crystal, relaxed in r²SCAN, and scaled to each other method's lattice. The cover has one atom in each repeat of the bare film, or 5.2 per nm². It's perfectly ordered, so it changes the bands but scatters nothing. Its atoms lie 4.4 Å apart, in rows that are 4.4 Å apart and run at 0° to [010] and 90° to [001]. PBEsol+SOC has spin–orbit coupling. Sizes are nominal. The ballistic conductance counts the open channels at 300 K, and isn't a resistivity. It hasn't been checked against measurements."}, {"for": ["H", "N", "O"], "about": "Plane-wave DFT in VASP, for perfect, free-standing cuts through the crystal, relaxed in r²SCAN, and scaled to each other method's lattice. The cover has one atom in each repeat of the bare film, or 5.2 per nm². It's perfectly ordered, so it changes the bands but scatters nothing. Its atoms lie 4.4 Å apart, in rows that are 4.4 Å apart and run at 0° to [010] and 90° to [001]. Sizes are nominal. The ballistic conductance counts the open channels at 300 K, and isn't a resistivity. It hasn't been checked against measurements."}], "members": [{"member": "Cl", "note": "It has moments in r²SCAN, unlike the bulk in these runs. r²SCAN tends to overestimate a metal's moments, so they may be too large or spurious. The methods differ by over half on the largest moment, which is part of their spread.", "r²SCAN": -17.0, "PBEsol": -39.0, "RPBE": -31.0, "PBEsol+SOC": -38.0}, {"member": "F", "note": "It has moments in r²SCAN, unlike the bulk in these runs. r²SCAN tends to overestimate a metal's moments, so they may be too large or spurious. The methods differ by over half on the largest moment, which is part of their spread.", "r²SCAN": 8.0, "PBEsol": -35.0, "RPBE": -25.0, "PBEsol+SOC": -35.0}, {"member": "H", "note": "It has moments in r²SCAN, unlike the bulk in these runs. r²SCAN tends to overestimate a metal's moments, so they may be too large or spurious. The methods differ by over half on the largest moment, which is part of their spread.", "r²SCAN": -13.0, "PBEsol": -24.0, "RPBE": -14.0}, {"member": "N", "note": "It has moments in r²SCAN, unlike the bulk in these runs. r²SCAN tends to overestimate a metal's moments, so they may be too large or spurious. The methods differ by over half on the largest moment, which is part of their spread.", "r²SCAN": 1.0, "PBEsol": -32.0, "RPBE": -33.0}, {"member": "O", "note": "It has moments in r²SCAN, unlike the bulk in these runs. r²SCAN tends to overestimate a metal's moments, so they may be too large or spurious. In RPBE two starts ended in different states of the spins. Of the bare film. The methods differ by over half on the largest moment, which is part of their spread.", "r²SCAN": -11.0, "PBEsol": -27.0, "RPBE": -27.0}], "agreement": {"margin": 3.0, "all methods": {"on_each_member's_sign": {"agree": 3, "disagree": 1, "too_close_to_tell": 1}, "on_each_pair's_order": {"agree": 2, "disagree": 4, "too_close_to_tell": 4}}, "PBEsol against r²SCAN": {"on_each_member's_sign": {"agree": 3, "disagree": 1, "too_close_to_tell": 1}, "on_each_pair's_order": {"agree": 4, "disagree": 4, "too_close_to_tell": 2}, "mean_difference": -25.0, "mean_absolute_difference_as_percent_of_the_mean_size": 250.0, "mean_absolute_difference_in_changes_between_members_as_percent_of_their_mean_size": 126.6}, "RPBE against r²SCAN": {"on_each_member's_sign": {"agree": 3, "disagree": 1, "too_close_to_tell": 1}, "on_each_pair's_order": {"agree": 4, "disagree": 3, "too_close_to_tell": 3}, "mean_difference": -19.6, "mean_absolute_difference_as_percent_of_the_mean_size": 196.0, "mean_absolute_difference_in_changes_between_members_as_percent_of_their_mean_size": 132.8}, "PBEsol+SOC against r²SCAN": {"on_each_member's_sign": {"agree": 1, "disagree": 1}, "on_each_pair's_order": {"agree": 0, "disagree": 0, "too_close_to_tell": 1}, "mean_difference": -32.0, "mean_absolute_difference_as_percent_of_the_mean_size": 256.0, "mean_absolute_difference_in_changes_between_members_as_percent_of_their_mean_size": 88.0}}}]}